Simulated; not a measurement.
{"title": "Ordered monolayers of R–SH (R = phenyl) on bare Nb(110)", "method": "Plane-wave PAW DFT in VASP 6.6.1, at 0 K with no vibrations. rev-vdW-DF2 relaxed the structures, and r²SCAN+rVV10, optB88-vdW and BEEF-vdW are single points on those. The three vdW-DFs use VASP's recommended PAW datasets at 500 eV, and r²SCAN+rVV10 harder ones at 600 eV. The single points have real-space projectors, a dipole correction and on a metal a finer mesh of k-points than the relaxations. Smearing is Gaussian, of 0.15 eV on a metal and otherwise 0.03, and energies are extrapolated to none. At each density, rigid molecules with extended chains were packed from random starts, the learned potential PET-MAD-S with D3 relaxed and varied the best of those, and DFT relaxed the lowest few. The free molecule is the lowest of up to four conformers, with its chain extended. A further search started with a ring lying flat on the face, and kept only layers whose every molecule is bound to it.", "known_errors": "This kind of calculation missed our marks against measured monolayers, each of which was compared at its measured density, or else at the one with the lowest energy per molecule. For 33 layers the change of work function was off by 0.5 to 0.6 eV (69 to 87%, by the functional), mostly too negative, which is about as poor as guessing one value. Only 8 of those were measured from a clean face, and there rev-vdW-DF2 was off by 0.4 eV (56%). The tilts of 22 were off by 23° (109%), mostly too large. The thicknesses of 13 were off by 18%, and the densities of 18 by 19%, both mostly too small. The energies are unchecked. A second, harder search of 55 random layers found a packing over 0.1 eV lower for 3 of them, by up to 0.3 eV (16%). It moved their changes of work function, which depend strongly on the packing, by about 0.14 eV (12%) on average, and by up to 1.6 eV. Finer k-points moved 16 layers' energies by at most 0.02 eV (0.3% on average). The layer is a perfect crystal with at most three molecules in its cell, on a flat face. So small a cell can space the heads unevenly, which overstates a layer's crowding. A real layer has disordered chains, domains and pinholes, and may rebuild the face, as thiolates do on Cu, Ag and Au by binding adatoms. The search started from the stated form of the head, with acidic protons free to move, so another form may be lower. No barrier to forming the layer, or to its falling apart, was calculated. The energies leave out the entropy that a gas loses on binding, and any solvent, so they don't by themselves say which density forms. ", "face": {"name": "bare Nb(110)", "made": "The slab was cut from the bulk crystal, with 4 atomic layers. The lowest 2 are held at the bulk's places. It keeps the lattice constants of r²SCAN+rVV10, and was relaxed again in each layer's own cell."}, "molecule": {"formula": "C₆H₆S", "smiles": "Sc1ccccc1", "R": "phenyl"}, "equation": "R–SH → RS* + ½ H₂", "notation": "* marks what is on the face, and a negative energy is downhill from the clean face and the gas. A tilt is from the face's normal, and the thickness runs from the clean face's highest atom to each molecule's highest, both other than H, and is averaged over the cell's molecules. The change of work function is that of the vacuum level over the face, against that under the slab.", "layers": [{"molecules_per_nm²": 5.21, "area_per_molecule_Å²": 19.2, "molecules_in_the_cell": 2, "k_points": "6×8", "energy_of_the_equation_per_molecule_eV": {"rev-vdW-DF2": -2.84, "r²SCAN+rVV10": -3.1, "optB88-vdW": -2.91, "BEEF-vdW": -2.32}, "energy_per_area_in_rev-vdW-DF2_eV_per_nm²": -14.8, "change_of_work_function_eV": {"rev-vdW-DF2": -1.93, "r²SCAN+rVV10": -2.1, "optB88-vdW": -1.89, "BEEF-vdW": -1.82}, "work_function_of_the_clean_slab_eV": {"rev-vdW-DF2": 4.71, "r²SCAN+rVV10": 4.68, "optB88-vdW": 4.71, "BEEF-vdW": 4.69}, "tilt_of_each_tail_degrees": [14, 11], "thickness_Å": 6.2, "each_molecule's_bonds_to_the_face_Å": ["S–Nb 2.45, S–Nb 2.46, S–Nb 2.66, S–Nb 2.76", "S–Nb 2.46, S–Nb 2.49, S–Nb 2.50"], "packings_relaxed_with_the_potential": 80, "DFT's_other_packings_above_it_eV_per_molecule": [0.05]}, {"molecules_per_nm²": 4.34, "area_per_molecule_Å²": 23.0, "molecules_in_the_cell": 2, "k_points": "5×8", "energy_of_the_equation_per_molecule_eV": {"rev-vdW-DF2": -3.06, "r²SCAN+rVV10": -3.33, "optB88-vdW": -3.12, "BEEF-vdW": -2.69}, "energy_per_area_in_rev-vdW-DF2_eV_per_nm²": -13.3, "change_of_work_function_eV": {"rev-vdW-DF2": -1.85, "r²SCAN+rVV10": -1.99, "optB88-vdW": -1.8, "BEEF-vdW": -1.72}, "work_function_of_the_clean_slab_eV": {"rev-vdW-DF2": 4.7, "r²SCAN+rVV10": 4.67, "optB88-vdW": 4.71, "BEEF-vdW": 4.68}, "tilt_of_each_tail_degrees": [1, 2], "thickness_Å": 6.3, "each_molecule's_bonds_to_the_face_Å": ["S–Nb 2.44, S–Nb 2.44, S–Nb 2.75, S–Nb 2.76", "S–Nb 2.44, S–Nb 2.44, S–Nb 2.73, S–Nb 2.76"], "packings_relaxed_with_the_potential": 73, "DFT's_other_packings_above_it_eV_per_molecule": [0.1, 0.12, 0.14]}, {"molecules_per_nm²": 3.72, "area_per_molecule_Å²": 26.9, "molecules_in_the_cell": 2, "k_points": "4×8", "energy_of_the_equation_per_molecule_eV": {"rev-vdW-DF2": -3.36, "r²SCAN+rVV10": -3.69, "optB88-vdW": -3.25, "BEEF-vdW": -2.58}, "energy_per_area_in_rev-vdW-DF2_eV_per_nm²": -12.5, "change_of_work_function_eV": {"rev-vdW-DF2": -1.6, "r²SCAN+rVV10": -1.75, "optB88-vdW": -1.56, "BEEF-vdW": -1.45}, "work_function_of_the_clean_slab_eV": {"rev-vdW-DF2": 4.69, "r²SCAN+rVV10": 4.67, "optB88-vdW": 4.7, "BEEF-vdW": 4.67}, "tilt_of_each_tail_degrees": [92, 10], "thickness_Å": 4.4, "each_molecule's_bonds_to_the_face_Å": ["C–Nb 2.18, C–Nb 2.18, C–Nb 2.34, C–Nb 2.42, C–Nb 2.44, C–Nb 2.48, S–Nb 2.55, S–Nb 2.56, S–Nb 2.56, C–Nb 2.59, C–Nb 2.66, C–Nb 2.69, C–Nb 2.70, C–Nb 2.84", "S–Nb 2.44, S–Nb 2.46, S–Nb 2.70, S–Nb 2.82"], "packings_relaxed_with_the_potential": 71, "DFT's_other_packings_above_it_eV_per_molecule": [0.29, 0.37], "doubts": ["Some of these results are doubtful; see the notes after them."], "notes_on_the_results": {"doubts": ["A ring has leant over, and binds the metal through its own carbons, so its values are unlike an upright layer's, which in BEEF-vdW is often the lower."]}}], "between_the_densities": {"molecules_per_nm²_with_the_lowest_energy_per_molecule": {"rev-vdW-DF2": 3.72, "r²SCAN+rVV10": 3.72, "optB88-vdW": 3.72, "BEEF-vdW": 4.34}, "one_density_is_within_0.05_eV_of_the_lowest_in_every_method": false, "energy_of_each_added_molecule_eV": {"from 3.72 to 4.34 per nm²": {"rev-vdW-DF2": -1.2, "r²SCAN+rVV10": -1.2, "optB88-vdW": -2.4, "BEEF-vdW": -3.3}, "from 4.34 to 5.21 per nm²": {"rev-vdW-DF2": -1.7, "r²SCAN+rVV10": -1.9, "optB88-vdW": -1.9, "BEEF-vdW": -0.5}}, "note": "An added molecule's energy is a small difference between two layers, which magnifies their errors several times."}, "structure_of_one_layer": {"molecules_per_nm²": 4.34, "cell_Å": [[-8.558, 0.0, 0.0], [-0.951, -5.379, 0.0], [0.0, 0.0, 30.0]], "atoms_Å": ["Nb -6.66 -1.34 1.00 held", "Nb -5.71 0.00 3.33 held", "Nb -5.73 -4.07 5.63", "Nb -4.83 -2.80 7.90", "Nb -3.80 -1.34 1.00 held", "Nb -2.85 0.00 3.33 held", "Nb -2.82 -4.00 5.62", "Nb -1.90 -2.68 8.11", "Nb -5.71 -4.03 1.00 held", "Nb -4.75 -2.69 3.33 held", "Nb -3.80 -1.34 5.68", "Nb -3.72 -5.27 7.90", "Nb -0.95 -1.34 1.00 held", "Nb 0.00 0.00 3.33 held", "Nb -8.56 -4.03 5.69", "Nb -7.53 -2.57 7.90", "Nb -2.85 -4.03 1.00 held", "Nb -1.90 -2.69 3.33 held", "Nb -0.98 -1.38 5.62", "Nb -1.03 -5.48 7.91", "Nb -8.56 -4.03 1.00 held", "Nb -7.61 -2.69 3.33 held", "Nb -6.63 -1.30 5.62", "Nb -6.65 -5.38 8.11", "S -8.55 -4.03 9.58", "C -8.52 -4.04 11.37", "C -7.73 -3.10 12.04", "C -7.70 -3.12 13.44", "C -8.45 -4.06 14.15", "C -9.24 -4.99 13.46", "C -9.28 -4.99 12.06", "H -7.14 -2.37 11.47", "H -7.08 -2.39 13.97", "H -8.43 -4.07 15.24", "H -9.83 -5.73 14.00", "H -9.89 -5.71 11.51", "S -4.77 -6.71 9.57", "C -4.73 -6.73 11.36", "C -5.16 -5.60 12.07", "C -5.12 -5.62 13.46", "C -4.65 -6.75 14.14", "C -4.22 -7.87 13.42", "C -4.26 -7.87 12.02", "H -5.52 -4.72 11.53", "H -5.45 -4.74 14.02", "H -4.61 -6.76 15.23", "H -3.85 -8.76 13.94", "H -3.93 -8.74 11.45"]}, "run_times": ["rev-vdW-DF2 relaxation of a molecule in VASP, with the learned potential PET-MAD-S choosing the steps (13 atoms): 258 s on 32 vCPUs (AMD EPYC).", "single points of a molecule in VASP, in rev-vdW-DF2, optB88-vdW, BEEF-vdW (13 atoms): 193 s on 32 vCPUs (AMD EPYC).", "single points of a molecule in VASP, in r²SCAN+rVV10 (13 atoms): 223 s on 32 vCPUs (AMD EPYC).", "rev-vdW-DF2 relaxation of a molecule in VASP, with the learned potential PET-MAD-S choosing the steps (2 atoms): 160 s on 8 vCPUs (AMD EPYC).", "single points of a molecule in VASP, in rev-vdW-DF2, optB88-vdW, BEEF-vdW (2 atoms): 206 s on 8 vCPUs (AMD EPYC).", "single points of a molecule in VASP, in r²SCAN+rVV10 (2 atoms): 183 s on 8 vCPUs (AMD EPYC).", "search over packings with the learned potential PET-MAD-S and D3, 6 runs (44 to 52 atoms): 178 to 296 s each on 32 vCPUs (AMD EPYC, Intel Xeon).", "rev-vdW-DF2 relaxation in VASP, with the learned potential PET-MAD-S choosing the steps, 17 runs (20 to 48 atoms): 668 to 4,453 s each on 16 vCPUs (AMD EPYC, Intel Xeon).", "single points in VASP, in rev-vdW-DF2, optB88-vdW, BEEF-vdW, 9 runs (20 to 48 atoms): 1,718 to 3,203 s each on 16 vCPUs (AMD EPYC, Intel Xeon).", "single points in VASP, in r²SCAN+rVV10, 6 runs (20 to 52 atoms): 1,956 to 4,026 s each on 32 vCPUs (AMD EPYC, Intel Xeon).", "single points in VASP, in rev-vdW-DF2, with spin, 2 runs (44 to 48 atoms): 814 to 837 s each on 16 vCPUs (AMD EPYC, Intel Xeon).", "rev-vdW-DF2 relaxation in VASP, with the learned potential PET-MAD-S choosing the steps, 4 runs (52 atoms): 1,154 to 1,676 s each on 32 vCPUs (AMD EPYC, Intel Xeon).", "single points in VASP, in rev-vdW-DF2, optB88-vdW, BEEF-vdW (52 atoms): 2,288 s on 32 vCPUs (AMD EPYC).", "single points in VASP, in rev-vdW-DF2, with spin (52 atoms): 1,036 s on 32 vCPUs (AMD EPYC)."]}